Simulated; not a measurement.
{"formula": "K3MgIr2O9", "space_group": "P6_3/mmc", "property": "Bader charges", "method": {"name": "r²SCAN, with Bader's analysis of the density", "program": "our DFT code", "known_error": "In our tests on over 100 crystals, our DFT code's and VASP's mean charges of an element differed by 0.01 e in the median, and by about 0.3 e at most, in perchlorates, where our DFT code's match a calculation with all the electrons."}, "notes": ["A Bader charge is not an oxidation state: in a salt it's usually smaller, and in an alloy it also counts how the atoms share the space.", "Our own script averages the atoms' charges, and gives any maximum of the density on a bond between two like atoms of a non-metal or metalloid to those atoms.", "Electrons between the atoms, as in an electride, count as an atom's unless the density has a maximum there.", "The values leave out spin–orbit coupling.", "The remaining notes are on the crystal's structure and ground state.", "Without a U, r²SCAN can turn an insulating oxide or halide with moments into a metal.", "The magnetic orders were compared without spin–orbit coupling, which is strong on Ir, and can change which is lowest.", "r²SCAN can give a metal moments that are too large, or that the real one lacks, and can choose the wrong order."], "caution": "The crystal's structure or ground state is in some doubt; see the notes after the results.", "values": {"mean_charges_e": {"K": 0.87, "Mg": 1.78, "Ir": 2.28, "O": -0.99}, "mean_basin_volumes_Å3": {"K": 17.1, "Mg": 4.6, "Ir": 10.5, "O": 13.6}}, "structure": {"cell": {"a": 5.762, "c": 13.845}, "sites": [["K", "2b", 0, 0, 0.25], ["K", "4f", "1/3", "2/3", 0.1004], ["Mg", "2a", 0, 0, 0], ["Ir", "4f", "1/3", "2/3", 0.6483], ["O", "6h", 0.5251, 0.0502, 0.25], ["O", "12k", 0.1736, 0.3472, 0.5812]], "relaxed_in": "r²SCAN", "starting_structure": "a guess, made by putting other elements into another crystal's structure, and relaxing or resizing it with learned potentials"}, "ground_state": {"method": "r²SCAN", "program": "our DFT code", "energy_above_hull_meV_per_atom": 0, "magnetic_order": "antiferromagnetic", "kind_of_order_is_decided_in_this_method": false}, "notes_on_the_results": {"notes": ["The remaining notes are on the crystal's structure and ground state.", "The magnetic order is undecided, since the states that were compared may fill their orbitals differently.", "In its magnetic order, a distortion strains the crystal by up to 0.5% and shifts atoms by up to 0.07 Å, which is averaged out in the structure that is given.", "Spin–orbit coupling takes the ground state's density of states at the Fermi level from 0.19 to 0.24 per eV per atom."]}, "run_times": {"this_property": ["Our DFT code, r²SCAN single point with Bader charges (60 atoms, 120 k-points, spin-polarised): 3.7 min on 16 vCPUs (Intel Xeon)."]}}